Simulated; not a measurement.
{"what": "One H atom of 25 eV hits a free monolayer of h-BN, along the normal, as an ion from a plasma would", "aimed_at": "point 1 of an evenly scattered sequence", "series": "Other records change one of the energy, the projectile, the angle, the aim and the surface.", "method": "Born–Oppenheimer dynamics on r²SCAN forces from plane-wave PAW DFT in VASP, at a cutoff of 400 eV, with the PAW files B_GW, N_GW_new and H_GW, the Γ point, Gaussian smearing of 0.08 eV and no dipole correction. Our script moved the atoms by velocity Verlet, with a varying time step. The slab was relaxed in r²SCAN, to forces of 0.01 eV/Å, and starts at rest, with no thermal or zero-point motion. The H arrives as a neutral atom with 25 eV far from the surface, and stands for an ion that has been neutralised on its way in. It starts spin-polarised, and the total spin is free to change. Atoms over 8.1 Å to the side of the first contact have a weak friction, which takes up what would have spread sideways, unless the projectile has touched them or they're off their sites. Spin-polarised states are tried as atoms come loose. They're also tried every 70 steps while a bond is broken. If a trial's state is lower, and the atom or group that gains the moment is loose, that gets the difference back as motion, having been pulled back by too high a state. Otherwise the difference is lost. Whatever comes clear of the slab is taken out of the cell, and its energy is corrected for the rest of its way by calculating it and the slab apart. The run ends 60 fs after the last atom had 1 eV or was on its way out, or at a limit of time or steps. It goes on for up to 510 fs after the hardest collision while a halogen, or a projectile heavier than He, is driven in and most of the energy is potential, since it may then rebound. If a bond has changed, or the slab has gained or lost an atom, it's then relaxed with its back held, which is a sudden quench. Any fall to another spin state that VASP made by itself, between trials, counts in the total's error.", "surface": "The sheet has the bulk crystal's lattice, and hangs free. The cell is B₇₅N₇₅, over 406 Å², and 0.0 Å thick.", "known_errors": "This is one trajectory, and no yield or mean. The first collision changes smoothly with the aim and the energy, but what leaves and what damage stays can change wholly with a shift of a few tenths of an Å, as a real surface's vibrations would bring. The surface is undamaged, where one under a plasma is soon disordered. The electrons stay in their ground state, so an ion's neutralisation energy and any heating of the electrons are left out. Along the part of its path that lies no more than 1 Å outside the slab, Lindhard and Scharff's formula puts the projectile's loss to them at 1.2 eV (5% of its energy), which is only a rough guide for so slow an atom, and ignores the slab's gap, which should lessen it. The usual cells' sizes and frictions were tested with the learned potential NEP89 and a ZBL repulsion, on 780 impacts of Ar at 25 to 75 eV on 13 surfaces, against cells of about 800 to 1,500 atoms, which for the amorphous ones were wider but no deeper. The projectile's fate was the same in 97%, and the energy that it kept differed by a mean 0.4% of the impact's. Where either cell lost an atom off its top, both lost as many in about 70%. The counts of broken bonds differed by 28% of their mean. The sheet has no substrate, which would stiffen it, and could catch or send back what passes through. This sort of impact hasn't been checked against measurements.", "depths": "Depths count down from the host's top, which is the highest atom of its own elements in the slab at rest, outside any loose molecule, and are negative above that. Bonds are judged by distance.", "first_atoms_near_the_line_of_flight_in_r²SCAN": [{"atom": "B", "depth_Å": 0.0, "off_the_line_by_Å": 0.71, "bonded_to": "3 N", "its_shortest_bond_Å": 1.44, "Bader_charge_e": 2.21}, {"atom": "N", "depth_Å": 0.0, "off_the_line_by_Å": 0.73, "bonded_to": "3 B", "its_shortest_bond_Å": 1.44, "Bader_charge_e": -2.22}, {"atom": "N", "depth_Å": 0.0, "off_the_line_by_Å": 1.88, "bonded_to": "3 B", "its_shortest_bond_Å": 1.44, "Bader_charge_e": -2.22}, {"atom": "B", "depth_Å": 0.0, "off_the_line_by_Å": 1.89, "bonded_to": "3 N", "its_shortest_bond_Å": 1.44, "Bader_charge_e": 2.22}], "outcome_in_r²SCAN": "The H goes right through the slab, and keeps 20.85 eV (83.4% of its energy). Nothing else leaves within 87 fs. No bond is left broken or new.", "the_trajectory_in_r²SCAN": {"fs": 87, "steps": 113, "its_closest_approaches_Å": {"B": 0.76, "N": 0.71}, "what_came_clear": [{"what": "H", "through": "the back", "clear_after_fs": 10, "kinetic_energy_far_away_eV": 20.85, "degrees_from_the_normal": 8, "turned_by_degrees": 8, "cost_of_the_rest_of_its_way_when_taken_out_eV": 0.05}], "greatest_kinetic_energy_of_one_of_the_slab's_atoms_eV": {"B": {"in_the_trajectory": 1.85, "from_a_head-on_collision_of_two_free_atoms": 7.8}, "N": {"in_the_trajectory": 1.36, "from_a_head-on_collision_of_two_free_atoms": 6.26}}, "where_the_energy_is_at_the_end_eV": {"the_motion_of_all_that_left": 20.85, "the_motion_of_all_that_stayed": 2.17, "potential_energy": 1.91, "taken_up_by_friction": 0.11, "lost_in_changes_of_electronic_state": 0.0, "lost_by_the_total's_error": -0.04}, "some_steps": {"columns": ["fs", "the projectile's depth, Å", "its kinetic energy, eV", "its nearest atom, Å", "the slab's kinetic energy, eV", "the potential energy, eV"], "rows": [[0.1, -2.76, 25.04, "B 2.85", 0.0, -0.04], [1.0, -2.13, 24.98, "B 2.25", 0.0, 0.01], [2.0, -1.5, 24.52, "B 1.66", 0.0, 0.46], [2.9, -0.87, 22.6, "B 1.12", 0.01, 2.35], [3.8, -0.34, 14.31, "B 0.79", 0.18, 10.5], [3.9, -0.25, 12.42, "B 0.77", 0.32, 12.27], [5.3, 0.37, 13.94, "N 0.81", 2.81, 8.2], [6.4, 1.0, 19.93, "N 1.27", 3.22, 1.79], [7.4, 1.62, 20.79, "N 1.84", 2.78, 1.37], [8.4, 2.25, 20.93, "B 2.44", 2.21, 1.8], [9.4, 2.87, 20.9, "B 3.03", 1.67, 2.36], [49.6, null, null, null, 2.11, 1.99]]}}, "the_hardest_collision": {"about": "The step with the greatest force on the projectile, before anything had left. Its potential energy counts from the slab at rest and the projectile far away, and is a single point in each method on r²SCAN's structures.", "fs": 3.8, "depth_Å": -0.34, "nearest_atom": "B", "distance_Å": 0.79, "r²SCAN_force_eV_per_Å": 25.0, "the_projectile's_kinetic_energy_eV": 14.31, "potential_energy_eV": {"r²SCAN": 10.5, "r²SCAN+rVV10": 10.48, "PBEsol": 10.21, "RPBE": 10.6, "HSE06": 10.62}, "the_methods'_spread": "0.41 eV, which is 2% of the impact's energy"}, "starting_structure": {"about": "36 atoms at and beneath the first contact, relaxed in r²SCAN. All places are in Cartesian Å, with x and y from the aim, and z from the host's top. The line of flight crosses x = y = 0 at z = 2.00.", "cell": [[18.754, -10.828, 0.0], [0.0, 21.655, 0.0], [0.0, 0.0, 14.0]], "r²SCAN_gap_on_these_k-points_eV": 5.44, "atoms": ["B 0.60 0.39 0.00", "N -0.65 -0.33 0.00", "N 1.85 -0.33 0.00", "B -0.65 -1.77 0.00", "N 0.60 1.84 0.00", "B -1.90 0.39 0.00", "B 1.85 -1.77 0.00", "N 0.60 -2.50 0.00", "B -0.65 2.56 0.00", "N -1.90 1.84 0.00", "B 3.10 0.39 0.00", "N -1.90 -2.50 0.00", "B 1.85 2.56 0.00", "N -3.15 -0.33 0.00", "N 3.10 1.84 0.00", "B -3.15 -1.77 0.00", "N 3.10 -2.50 0.00", "B 0.60 -3.94 0.00", "N -0.65 4.00 0.00", "B -3.15 2.56 0.00", "N 4.35 -0.33 0.00", "B -1.90 -3.94 0.00", "N 1.85 4.00 0.00", "B -4.40 0.39 0.00", "B 4.35 -1.77 0.00", "N -0.65 -4.66 0.00", "B 0.60 4.72 0.00", "N -4.40 1.84 0.00", "B 3.10 -3.94 0.00", "N 1.85 -4.66 0.00", "B 4.35 2.56 0.00", "N -4.40 -2.50 0.00", "B -1.90 4.72 0.00", "N -3.15 4.00 0.00", "B 5.60 0.39 0.00", "N -3.15 -4.66 0.00"]}, "run_times": ["r²SCAN relaxation in VASP (150 atoms): 1,069 s on 32 vCPUs (AMD EPYC).", "single points of a free atom or molecule in VASP, in several spin states (r²SCAN) (1 atoms): 30 s on 16 vCPUs (AMD EPYC).", "a leg of a r²SCAN trajectory in VASP, 3 runs (151 atoms): 1,948 to 7,449 s each on 32 vCPUs (AMD EPYC, Intel Xeon).", "single points in VASP (r²SCAN, r²SCAN+rVV10, PBEsol, RPBE), 2 runs (150 to 151 atoms): 364 to 626 s each on 32 vCPUs (AMD EPYC, Intel Xeon).", "single points of a free atom or molecule in VASP, in several spin states (r²SCAN, r²SCAN+rVV10, PBEsol, RPBE) (1 atoms): 65 s on 16 vCPUs (AMD EPYC).", "r²SCAN single point in VASP, with Bader's charges by critic2 (150 atoms): 297 s on 32 vCPUs (Intel Xeon).", "single points in VASP (r²SCAN, HSE06), 2 runs (150 to 151 atoms): 1,042 to 1,626 s each on 32 vCPUs (AMD EPYC, Intel Xeon).", "single points of a free atom or molecule in VASP, in several spin states (r²SCAN, HSE06) (1 atoms): 119 s on 16 vCPUs (AMD EPYC)."]}